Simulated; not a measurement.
{"formula": "La2Fe2O7", "space_group": "Fd-3m", "property": "magnetic ground state among collinear orders", "method": {"name": "r²SCAN", "program": "dft", "known_error": "On oxides and halides that come out as metals without a U in our tests, it told rightly whether a magnet has a net moment or is an antiferromagnet in 25 of 44, and gave moments to 32 of 38 that have no magnetic order. Its competing phases and elements may have used any of our builds. Put on one zero, their energies agreed within 0.13 meV per atom in nine of ten, but about one magnetic run in fifty ended in another state."}, "notes": ["The moments are spins alone, and a site's is that within a sphere whose radius is about 0.4 of its atom's shortest bond.", "A label such as O2 counts that element's sites, in the structure's order.", "Plain r²SCAN's moments in the antiferromagnetic metals that we tested were about right where the measured ones are large, but 1 to 2 μB too high where those are about 2 μB or less. Plain r²SCAN also gives moments, small or large, to many metals that have no magnetic order.", "Without a U, r²SCAN can turn an insulating oxide or halide with moments into a metal."], "caution": "Some of these results are doubtful; see the notes after them.", "structure": {"origin_choice": 2, "cell": {"a": 10.337}, "sites": [["La", "16c", 0, 0, 0], ["Fe", "16d", 0.5, 0.5, 0.5], ["O", "8a", 0.125, 0.125, 0.125], ["O", "48f", 0.4287, 0.125, 0.125]], "relaxed_in": "r²SCAN", "starting_structure": "a guess, made by putting other elements into another crystal's structure, and relaxing or resizing it with learned potentials"}, "values": {"magnetic_order": "antiferromagnetic", "kind_of_order_is_decided_in_this_method": true, "net_moment_μB_per_formula_unit": 0.0, "site_moments_μB": {"Fe": [3.75, -3.75, 3.09, -3.09], "O2": [0.09, -0.09, 0.03, -0.03]}, "list_of_orders": [{"order": "parallel spins", "energy_meV_per_magnetic_atom": 0}, {"order": "the ground state's order (spins opposed in 1/4 of the Fe–Fe pairs at 3.66 Å and half at 6.33 Å)", "energy_meV_per_magnetic_atom": 18.4}, {"order": "spins opposed in 1/3 of the Fe–Fe pairs at 3.66 Å and 2/3 at 6.33 Å", "energy_meV_per_magnetic_atom": 41}, {"order": "spins opposed in 2/3 of the Fe–Fe pairs at 3.66 Å and 1/3 at 6.33 Å", "energy_meV_per_magnetic_atom": 52}]}, "ground_state": {"method": "r²SCAN", "program": "dft", "energy_above_hull_meV_per_atom": 97}, "notes_on_the_results": {"notes": ["By their coarse meshes of k-points, the list's energies can be several meV off.", "In r²SCAN+U the crystal comes out ferromagnetic instead.", "Spins are opposed in 1/4 of the Fe–Fe pairs at 3.65 Å. The spins form (111) layers 3.0 Å apart, two up and two down.", "This is the lowest state found from six collinear starts. The list's distances and energies, per Fe, are from rougher runs with fewer k-points, on the structure relaxed from parallel spins. With the two compared states relaxed and with the full k-points, this state lies 10.9 meV per Fe below parallel spins. The list leaves out further states, from +88 up.", "The Fe ions lie on a symmetry axis and, by a rough count from the net moment, may have their d level partly filled, and no run started from a Jahn–Teller distortion that alternates from ion to ion. So r²SCAN could have missed a gap that needs such a distortion, or an order of the orbitals or charges.", "In its magnetic order, a distortion strains the crystal by up to 1.5% and shifts atoms by up to 0.06 Å, which is averaged out in the structure that is given. Before that averaging, 3/4 of Fe has 6 O at 1.89 to 1.99 Å and 1/4 has 6 O (3 at 2.01 and 3 at 2.06 Å)."]}}